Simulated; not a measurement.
{"formula": "ZrMn2Ga5", "space_group": "I4/mmm", "property": "Bader charges", "method": {"name": "r²SCAN, with Bader's analysis of the density", "program": "our DFT code", "known_error": "In our tests on over 100 crystals, our DFT code's and VASP's mean charges of an element differed by 0.01 e in the median, and by about 0.3 e at most, in perchlorates, where our DFT code's match a calculation with all the electrons."}, "notes": ["Sites are numbered by element in the order of the structure's list, and are given only where an element's atoms differ by 0.05 e or more.", "A Bader charge is not an oxidation state: in a salt it's usually smaller, and in an alloy it also counts how the atoms share the space.", "Our own script averages the atoms' charges, and gives any maximum of the density on a bond between two like atoms of a non-metal or metalloid to those atoms.", "Electrons between the atoms, as in an electride, count as an atom's unless the density has a maximum there.", "The remaining notes are on the crystal's structure and ground state.", "r²SCAN can give a metal moments that are too large, or that the real one lacks, and can choose the wrong order."], "values": {"mean_charges_e": {"Zr": 1.27, "Mn": 0.31, "Ga": -0.38}, "charges_of_unlike_sites_e": {"Ga1": -0.48, "Ga2": -0.35}, "mean_basin_volumes_Å3": {"Zr": 14.8, "Mn": 12.6, "Ga": 16.8}}, "structure": {"cell": {"a": 3.962, "c": 15.765}, "sites": [["Zr", "2a", 0, 0, 0], ["Mn", "4e", 0, 0, 0.2419], ["Ga", "2b", 0, 0, 0.5], ["Ga", "8g", 0, 0.5, 0.1375]], "relaxed_in": "r²SCAN", "starting_structure": "a guess, made by putting other elements into a known structure and scaling its cell"}, "ground_state": {"method": "r²SCAN", "program": "our DFT code", "energy_above_hull_meV_per_atom": 5, "magnetic_order": "ferromagnetic"}, "run_times": {"this_property": ["Our DFT code, r²SCAN single point with Bader charges (8 atoms, 784 k-points, spin-polarised): 56 s on 4 vCPUs (AMD EPYC)."]}}